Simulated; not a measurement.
{"film": "amorphous In–Ga–Zn oxide (In:Ga:Zn = 1:2:1)", "defect": "one H in an oxygen vacancy", "series": "Single H atoms in oxygen vacancies in amorphous In–Ga–Zn oxide (In:Ga:Zn = 1:2:1), from site to site", "method": "Plane-wave PAW DFT in our DFT code, at the one k-point (¼, ¼, ¼) and at the film's own fixed lattice. r²SCAN found the structures, with the middle of a smooth cutoff at 330 eV in the searches and then at 540 eV. HSE06, DD-PBE0 and HISS are single points at those structures, at 510 eV. DD-PBE0 has 1/ε∞ = 0.287 of exact exchange, by the film's calculated ε∞, and HISS is a double range-separated hybrid. An even number of electrons was relaxed without spin, and then tested for a lower magnetic state in r²SCAN, but in the hybrids only at saddles with a narrow gap. \"HSE06, relaxed\" is no single point, but has each structure converged again in HSE06. At each charge DFT relaxed starting structures about the site, and for a full shell that stayed there a learned potential proposed more. The lowest form at the site was taken, which needn't be the lowest in the cell. Where hops were searched, it then settled, step by step, into any lower minimum that it reaches with its electrons kept, either over less than 0.2 eV or, if that minimum is no hop away, by a way no higher than its lowest hop. Values are for the settled form unless they say otherwise. Only forms with the H on metal were searched, and a hydroxyl beside trapped electrons may lie lower. Further electrons count as the defect's if a metal within 4.2 Å of the H has a good share of them, so their trap may be a new bond beside it. Some starts at −1 moved metals or an O by 1 to 3 Å to make room for one, and how fast such a form arises is unknown. The learned potential followed up only the first round of those starts, and only where that gave a new or lower form. A hop moves an O or H by over 1.5 Å to another site, or changes what an H is bonded to. It keeps any trapped electrons at every minimum and saddle on its way, and in r²SCAN has a barrier back of at least 0.15 eV. Its barrier is r²SCAN's highest saddle over the start, with no zero-point energy or correction for images. Where it has several, those within 0.1 eV of that one were tested too, and some lower ones, as where its prefactor is large. Its rate adds the waiting time over any of them that lengthens the wait by a quarter or more in some method. An untested one may still be the slowest. A rate is along that one way, and counts no time in any minimum but the start. A hop's end may fall further. A single hop may be undone, so these aren't the activation energies of diffusion. Climbing-image nudged elastic bands (NEBs) ran towards the likeliest neighbouring minima. A saddle was sought at each hump, and any that converged was relaxed down both sides, until saddles, or NEBs with no hump, joined the two ends, or a few rounds had run. The lowest hops found are given, with each sort of end in turn. Rates are from harmonic transition-state theory with quantum modes and no thermal expansion, times Skodje and Truhlar's tunnelling factor for a parabolic barrier. A prefactor is one saddle's rate divided by exp(−barrier/kT), so it includes the zero-point energy, which the barrier leaves out. Every method's rate has r²SCAN's prefactor, in which any other mode within 15 cm⁻¹ of zero counts as 15. The modes are the whole cell's, at the lower cutoff. Structures and charges are r²SCAN's. In, Ga and Zn count as bonded to O within 2.65, 2.35 and 2.5 Å, and to H within 2.45, 2.2 and 2.25. A bond to O is broken or made if it passes that by 0.15 Å on both sides. Coordinates are in Å from the O, the vacant site, the H or the middle of two H.", "film's_making": "The film is modelled by 8 cubic, periodic and stoichiometric cells of 171 atoms, with no surface and no hydrogen of their own. A learned potential cooled each from a melt, at 10 K/ps from 1,900 to 700 K, at no pressure. r²SCAN relaxed the cells to zero pressure, though a cube keeps a shear stress of about 1 GPa, and aged them: it put a vacancy (neutral, and +2) or a proton at each O, or a hydride beside each metal atom, relaxed, undid that and relaxed again, and kept any form that was over 0.04 eV lower with no O–O or metal–metal bond. A wider search can still find lower ones. A sputtered or ALD film isn't made so, and its structure may differ.", "known_errors": "At 34 sites r²SCAN's search was repeated with twice the effort and another seed. Of their 50 lowest barriers, 37 stayed within 0.05 eV. The rest moved by a median of 24%, and three several-fold, mostly as the defect began in another form. At the full cutoff and with opposite finite differences, 12 hops' r²SCAN prefactors moved by 0.08 of a decade (root mean square; 20%), but the harmonic approximation itself wasn't tested. Converged again in cells eight times as large, in r²SCAN at the lower cutoff, 61 barriers moved by 0.10 eV (root mean square; 12% of their mean), and most where the defect rearranges the film widely. Nine more had saddles whose filled level lay over r²SCAN's conduction edge or within 0.3 eV of it, and at least four of those ionised. Even with their electrons kept at the defect, the nine fell by 25% on average (17% in HSE06 at those structures), and two by over 75%. At the same structures, 31 r²SCAN barriers differed in VASP by 0.05 eV (root mean square; 6%). Against the RPA at the same structures, 36 barriers of defects with H were on average 12% lower in r²SCAN, and 7 to 8% in HSE06 and DD-PBE0, while HISS's scattered by 12%. For 24 of bare vacancies, the root mean square difference was 5% in HSE06 and DD-PBE0, 10% in r²SCAN and 14% in HISS.", "lab_check": "We found no measured barrier or rate that is known to be this defect's, so these values are unchecked. Models of films' anneals and transistors' drift that were built on like calculations have missed their tests against measurements.", "cell": {"atoms": "In18 Ga36 Zn18 O99", "side_Å": 12.86, "film's_density_g/cm³": 5.66}, "site": "cell 1, site 132 (InGa2Zn), an O that was chosen at random, apart from its cell's others", "charges": [{"charge": "+1", "start": {"vacant_O_site_in_the_perfect_film": {"its_metals_(and_how_many_O_each_has)": "Ga at 1.84 Å (4 O), Ga at 1.93 Å (5 O), In at 2.10 Å (5 O), Zn at 2.30 Å (5 O)", "Bader_charge_e": -1.32, "electron's_potential_energy_over_the_mean_at_O_eV": -0.26}, "hydrogen_is": "H on metal", "hydrogen": [{"nearest_O_Å": 2.564, "its_metals": "Ga at 1.61 Å (3 O), In at 1.92 Å (4 O)", "Bader_charge_e": -0.48}]}, "search": "36 relaxations at neighbouring places, 22 NEBs and 26 saddles", "hops": [{"hop": "the O about the H rearrange", "saddles_on_the_way": 1, "film's_change": {"furthest_move": "O by 1.62 Å", "move_over_0.5_Å": "2 O, 1 Ga and 1 Zn", "bonds_broken": "1 In–O, 1 Ga–O and 1 Zn–O", "bonds_made": "1 In–O, 2 Ga–O and 1 Zn–O"}, "saddle": {"its_unstable_mode_moves_most": "O", "hydrogen": [{"nearest_O_Å": 2.497, "its_metals": "Ga at 1.59 Å (3 O), In at 1.88 Å (4 O)", "Bader_charge_e": -0.46}], "moving_O's_metals": "Ga at 1.78 Å (4 O), Zn at 1.90 Å (4 O)", "atoms_within_3.5_Å_of_the_moving_O_xyz": "O 0.00 0.00 0.00; Ga -0.45 -1.19 1.24; Zn 1.47 1.01 -0.66; H 2.17 -1.20 -0.29; O 0.20 2.72 -0.36; Ga -1.61 2.20 -0.52; O -2.07 -1.89 0.54; O 1.47 0.04 -2.46; O -0.73 -0.22 2.82; O -1.77 1.22 -2.08; In 1.34 -2.05 -1.75; O -0.65 -1.85 -2.36; Zn -0.37 -0.06 -3.13; Ga -2.07 -2.34 -1.28; O 0.42 -2.58 2.16; O 2.52 -0.63 2.31", "imaginary_wavenumber_cm⁻¹": 115}, "end": {"hydrogen_is": "H on metal", "hydrogen": [{"nearest_O_Å": 2.428, "its_metals": "Ga at 1.67 Å (4 O), In at 2.11 Å (5 O), In at 2.43 Å (5 O)", "Bader_charge_e": -0.48}]}, "end_over_the_start_eV": {"r²SCAN": -0.48, "HSE06": -0.56, "DD-PBE0": -0.6, "HISS": -0.68, "HSE06, relaxed": -0.56}, "barrier_eV": {"r²SCAN": 0.34, "HSE06": 0.36, "DD-PBE0": 0.36, "HISS": 0.35, "HSE06, relaxed": 0.36}, "barrier's_range_across_methods": {"eV": 0.02, "percent_of_their_mean": 6}, "zero-point_change_eV": 0.0, "rates": {"100 °C": {"prefactor_THz": 4.1, "log10_of_the_rate_per_second": {"r²SCAN": 8.0, "HSE06": 7.8, "DD-PBE0": 7.8, "HISS": 7.9, "HSE06, relaxed": 7.8}, "range_in_decades": 0.3, "H's_rate_over_D's": 1.0}, "250 °C": {"prefactor_THz": 4.5, "log10_of_the_rate_per_second": {"r²SCAN": 9.4, "HSE06": 9.2, "DD-PBE0": 9.2, "HISS": 9.3, "HSE06, relaxed": 9.2}, "range_in_decades": 0.2, "H's_rate_over_D's": 1.0}, "400 °C": {"prefactor_THz": 4.7, "log10_of_the_rate_per_second": {"r²SCAN": 10.1, "HSE06": 10.0, "DD-PBE0": 10.0, "HISS": 10.1, "HSE06, relaxed": 10.0}, "range_in_decades": 0.2, "H's_rate_over_D's": 1.0}}}, {"hop": "from H on metal to a hydroxyl", "saddles_on_the_way": 1, "H_moves_Å": [2.47], "film's_change": {"furthest_move": "Zn by 1.28 Å", "move_over_0.5_Å": "1 Zn", "bonds_broken": "1 Zn–O", "bonds_made": "1 Ga–O and 1 Zn–O"}, "saddle": {"its_unstable_mode_moves_most": "H", "hydrogen": [{"nearest_O_Å": 1.37, "next_O_Å": 2.63, "between_those_O_Å": 3.05, "nearest_O's_metals": "Ga at 1.85 Å (4 O), Ga at 2.01 Å (4 O), Zn at 2.48 Å (4 O)", "its_metals": "Ga at 2.00 Å (3 O), In at 2.09 Å (4 O)", "Bader_charge_e": 0.02}], "atoms_within_3.5_Å_of_the_moving_H_xyz": "H 0.00 0.00 0.00; O -1.17 0.69 0.16; Ga 1.58 -0.94 0.79; In 0.26 -1.35 -1.57; Ga -1.72 -0.63 1.33; Zn 0.49 2.06 -1.08; O 0.33 0.75 -2.50; O 1.33 0.06 2.30; O -0.78 -1.95 2.20; O -1.71 -1.21 -2.28; O 2.29 2.08 -0.50; Ga -2.45 2.15 -0.37; O -0.37 -3.26 -0.85; O -0.92 3.30 -0.40; O 1.96 -2.75 0.76; O -1.94 0.42 2.84; O 3.40 -0.30 0.65", "imaginary_wavenumber_cm⁻¹": 1308}, "end": {"hydrogen_is": "a hydroxyl", "hydrogen": [{"nearest_O_Å": 0.966, "next_O_Å": 2.21, "between_those_O_Å": 2.6, "nearest_O's_metals": "Ga at 1.89 Å (4 O), Ga at 2.14 Å (5 O)", "Bader_charge_e": 0.58}], "trapped_electrons": {"of_the_highest_filled_level": "Ga with 3 O has 19% (and gains 0.59 e), In with 4 O has 17% (and gains 0.56 e)", "closest_of_those_metals": "Ga–In at 2.54 Å, against 3.24 in the perfect film"}}, "end_over_the_start_eV": {"r²SCAN": -0.12, "HSE06": -0.17, "DD-PBE0": -0.15, "HISS": -0.04, "HSE06, relaxed": -0.18}, "barrier's_range_across_methods": {"eV": 0.22, "percent_of_their_mean": 17}, "zero-point_change_eV": -0.1, "rates": {"100 °C": {"prefactor_THz": 1000.0, "log10_of_the_rate_per_second": {"r²SCAN": -1.6, "HSE06": -1.9, "DD-PBE0": -2.6, "HISS": -4.5, "HSE06, relaxed": -1.9}, "range_in_decades": 2.9, "H's_rate_over_D's": 5.1}, "250 °C": {"prefactor_THz": 250.0, "log10_of_the_rate_per_second": {"r²SCAN": 2.5, "HSE06": 2.3, "DD-PBE0": 1.9, "HISS": 0.4, "HSE06, relaxed": 2.3}, "range_in_decades": 2.1, "H's_rate_over_D's": 2.5}, "400 °C": {"prefactor_THz": 150.0, "log10_of_the_rate_per_second": {"r²SCAN": 4.9, "HSE06": 4.8, "DD-PBE0": 4.4, "HISS": 3.3, "HSE06, relaxed": 4.8}, "range_in_decades": 1.6, "H's_rate_over_D's": 2.0}}}, {"hop": "from H on metal to a hydroxyl", "saddles_on_the_way": 1, "H_moves_Å": [2.57], "film's_change": {"furthest_move": "O by 0.58 Å", "move_over_0.5_Å": "1 O", "bonds_broken": "1 Ga–O and 1 Zn–O"}, "saddle": {"its_unstable_mode_moves_most": "H", "hydrogen": [{"nearest_O_Å": 1.457, "its_metals": "Ga at 1.77 Å (3 O), In at 2.09 Å (4 O)", "Bader_charge_e": -0.06}], "atoms_within_3.5_Å_of_the_moving_H_xyz": "H 0.00 0.00 0.00; O -0.80 -0.40 1.15; Ga 1.69 0.43 0.29; In 0.22 0.12 -2.07; Ga -1.81 1.10 0.61; O -0.35 -1.87 -1.51; O 2.06 -1.36 0.23; O 1.33 1.60 1.66; O -1.39 2.54 -0.42; Ga -1.21 -2.18 1.63; O -1.75 0.37 -2.76; Zn 0.75 0.72 3.19; Ga 0.39 -3.28 -0.65; O -3.37 0.37 -0.11; O 1.94 -0.81 -2.77; O 0.30 -3.28 1.16", "imaginary_wavenumber_cm⁻¹": 1175}, "end": {"hydrogen_is": "a hydroxyl", "hydrogen": [{"nearest_O_Å": 1.019, "next_O_Å": 1.59, "between_those_O_Å": 2.61, "nearest_O's_metals": "Ga at 1.95 Å (4 O), Ga at 1.96 Å (4 O)", "Bader_charge_e": 0.62}], "trapped_electrons": {"of_the_highest_filled_level": "Ga with 3 O has 21% (and gains 0.63 e), In with 4 O has 16% (and gains 0.51 e)", "closest_of_those_metals": "Ga–In at 2.58 Å, against 3.24 in the perfect film"}}, "end_over_the_start_eV": {"r²SCAN": -0.19, "HSE06": -0.32, "DD-PBE0": -0.3, "HISS": -0.24, "HSE06, relaxed": -0.32}, "barrier_eV": {"r²SCAN": 1.27, "HSE06": 1.28, "DD-PBE0": 1.32, "HSE06, relaxed": 1.28}, "barrier's_range_across_methods": {"eV": 0.18, "percent_of_their_mean": 14}, "zero-point_change_eV": -0.06, "rates": {"100 °C": {"prefactor_THz": 97.0, "log10_of_the_rate_per_second": {"r²SCAN": -3.1, "HSE06": -3.3, "DD-PBE0": -3.9, "HISS": -5.6, "HSE06, relaxed": -3.2}, "range_in_decades": 2.5, "H's_rate_over_D's": 3.6}, "250 °C": {"prefactor_THz": 37.0, "log10_of_the_rate_per_second": {"HSE06": 1.2, "DD-PBE0": 0.8, "HISS": -0.4}, "range_in_decades": 1.8, "H's_rate_over_D's": 2.2}, "400 °C": {"prefactor_THz": 25.0, "log10_of_the_rate_per_second": {"r²SCAN": 3.9, "HSE06": 3.8, "DD-PBE0": 3.5, "HISS": 2.5, "HSE06, relaxed": 3.8}, "range_in_decades": 1.4, "H's_rate_over_D's": 1.8}}}]}], "note_on_the_runs": "A run of rough relaxations has up to four, with the time of all and the steps of the longest.", "run_times": ["rough r²SCAN relaxations of a search, in our DFT code, 9 runs (171 atoms): 240 to 562 s each on 8 vCPUs (AMD EPYC).", "rough r²SCAN bands, with their saddles and descents, in our DFT code, 22 runs (171 atoms): 330 to 1,867 s each on 8 vCPUs (AMD EPYC).", "r²SCAN saddle search and single point, in our DFT code, 3 runs (171 atoms): 209 to 290 s each on 8 vCPUs (AMD EPYC).", "single points in HSE06, DD-PBE0, HISS, with the search for lower states, in our DFT code, 6 runs (171 atoms): 39 to 58 s each on one H200.", "HSE06 saddle search and single point, in our DFT code, 3 runs (171 atoms): 31 to 36 s each on one H200.", "r²SCAN relaxation and single point, in our DFT code, 3 runs (171 atoms): 160 to 225 s each on 8 vCPUs (AMD EPYC).", "HSE06 relaxation and single point, in our DFT code, 3 runs (171 atoms): 23 to 31 s each on one H200.", "the whole cell's rough r²SCAN force constants, by finite differences, in our DFT code, 4 runs (171 atoms): 184 to 214 s each on one H200."]}